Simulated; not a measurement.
{"film": "amorphous In–Ga–Zn oxide (In:Ga:Zn = 10:1:1)", "defect": "one added O", "series": "Added O atoms in amorphous In–Ga–Zn oxide (In:Ga:Zn = 10:1:1), from site to site", "method": "Plane-wave PAW DFT in our DFT code, at the one k-point (¼, ¼, ¼) and at the film's own fixed lattice. r²SCAN found the structures, with the middle of a smooth cutoff at 330 eV in the searches and then at 540 eV. HSE06, DD-PBE0 and HISS are single points at those structures, at 510 eV. DD-PBE0 has 1/ε∞ = 0.25 of exact exchange, by the film's calculated ε∞, and HISS is a double range-separated hybrid. An even number of electrons was relaxed without spin, and then tested for a lower magnetic state in r²SCAN, but in the hybrids only at a peroxide's saddles with a narrow gap. \"HSE06, relaxed\" is no single point, but has each structure converged again in HSE06. At each charge DFT relaxed starting structures about the site. Where a first round of those gave a form of the wanted sort, with an even number of electrons, a learned potential proposed more. The lowest form of that sort was taken, which needn't be the lowest in the cell. Where hops were searched, it then settled, step by step, into any lower minimum that it reaches with its charge kept, either over less than 0.2 eV or, if that minimum is no hop away, by a way no higher than its lowest hop. The film wasn't annealed about it. At −2 the added O is an oxide ion like the rest, and is taken to be the one that is left over when all O are matched to the perfect film's sites by the least movement. At 0 two O are bonded, as a peroxide. The first starts lay within about 3.5 Å of the chosen O, and were followed wherever they relaxed to. The charge −1, which has one hole within 4.2 Å of the added O, was searched from their forms. A single hole counts as trapped if two atoms have at least 0.45 of its spin in r²SCAN, by Hirshfeld's moments. r²SCAN tends to spread a hole, and to distort the film too little about it. It may find none where a hybrid would, and the hybrids' single points may bind one too weakly. That, or a missed form, would make the correlation energy U too low. So a hole was also relaxed in HSE06 directly, with the metals pushed back from one O near the defect, and the spin set there. It began from r²SCAN's lowest minimum, or from the form with no hole, and r²SCAN's starts may include its result. In \"HSE06, relaxed\", levels and comparisons between sites take the lower of the two forms, unless that hole went over 4.2 Å away. Where it's over 0.1 eV the lower, those comparisons leave out the other methods' values that involve this charge, as a film's means always do. They leave out those values in every method where HSE06's hole didn't stay at the defect, and r²SCAN's lies over 0.2 eV above one that spread or went elsewhere. A hop moves the defect by over 1.5 Å, or changes which anions are bonded to each other. It keeps its charge all the way, and in r²SCAN has a barrier back of at least 0.15 eV. Ways on which the charge leaves for a band weren't aimed at, and don't count. An oxide ion often moves by pushing on the next, so any O within 3 Å of it may make that move. But where the spare's own place moves no more than 1.5 Å, it's called a rearrangement, and isn't ranked among the ion's hops. A peroxide's paths were searched without spin, so a lower one on which its two holes part would be missed. A hop's barrier is r²SCAN's highest saddle over the start, with no zero-point energy or correction for images. Where it has several, those within 0.1 eV of that one were tested too, and some lower ones, as where its prefactor is large. So was every saddle at which a peroxide's bond is over 1.6 Å long, or shared with a third O, as the hybrids raise those. Its rate adds the waiting time over any of them that lengthens the wait by a quarter or more in some method. An untested one may still be the slowest. A rate is along that one way, and counts no time in any minimum but the start. A hop's end may fall further. A single hop may be undone, so these aren't the activation energies of diffusion. Climbing-image nudged elastic bands (NEBs) ran towards the likeliest neighbouring minima. A saddle was sought at each hump, and any that converged was relaxed down both sides, until saddles, or NEBs with no hump, joined the two ends, or a few rounds had run. The lowest hops found are given, with each sort of end in turn. Rates are from harmonic transition-state theory with quantum modes and no thermal expansion, times Skodje and Truhlar's tunnelling factor for a parabolic barrier. A prefactor is one saddle's rate divided by exp(−barrier/kT), so it includes the zero-point energy, which the barrier leaves out. Every method's rate has r²SCAN's prefactor, in which any other mode within 15 cm⁻¹ of zero counts as 15. The modes are the whole cell's, at the lower cutoff. Structures and charges are r²SCAN's. A way that was still unjoined after a few rounds of NEBs was dropped, unless those put it under every joined hop, in which case more were run. In, Ga and Zn count as bonded to O, F or N within 2.65, 2.35 and 2.5 Å, and to Cl within 0.35 more. Two anions are bonded within 2.1 Å, or 2.3 with Cl. A metal's count of O leaves out an added O₂. Its bond to O is broken or made if it passes that length by 0.15 Å on both sides.", "film's_making": "The film is modelled by 7 cubic, periodic and stoichiometric cells of 177 atoms, with no surface and no hydrogen of their own. A learned potential cooled each from a melt, at 30 K/ps from 1,900 to 700 K, at no pressure. Most compositions were cooled more slowly, but those like this one then tend to crystallise. 1 more of this film's cells was dropped for beginning to crystallise. r²SCAN relaxed the cells to zero pressure, though a cube keeps a shear stress of about 1 GPa, and aged them: it put a vacancy (neutral, and +2) or a proton at each O, or a hydride beside each metal atom, relaxed, undid that and relaxed again, and kept any form that was over 0.04 eV lower with no O–O or metal–metal bond. A wider search can still find lower ones. A sputtered or ALD film isn't made so, and its structure may differ.", "known_errors": "At 14 sites of seven such defects in two compositions, r²SCAN's search was repeated with about twice the starts and paths. Two, of F and Cl in an O's place, found lower starts and hadn't ended. Of the others' 14 lowest barriers, eight stayed within 0.05 eV, and six fell, by 3 to 23%, so a lower hop is often missed. Converged again in cells four times as large, in r²SCAN at the lower cutoff, 13 barriers moved by 0.06 eV (root mean square; 4% of their mean), and one of them by about 20%. Another, which moves 26 atoms, didn't converge there. At the same structures, 94 r²SCAN barriers, none of them O₂'s, differed in VASP by 0.05 eV (root mean square; 4% of their mean), and the oxide ion's by 9%. Against the RPA at the same structures, 131 barriers of F, Cl, N₂ and the oxide ion differed by 8% in r²SCAN, 4% in HSE06, 5% in DD-PBE0 and 14% in HISS (root mean squares, over their mean of 1.3 eV). But 31 of a peroxide were on average 5% under the RPA's in r²SCAN, and 28% over it in HSE06, 33% in DD-PBE0 and 55% in HISS. These defects' prefactors weren't tested, and nor was the harmonic approximation.", "lab_check": "We know of no measured barrier or rate that is surely this defect's, so these values are unchecked.", "cell": {"atoms": "In60 Ga6 Zn6 O105", "side_Å": 13.31, "film's_density_g/cm³": 6.57}, "site": "cell 2, site 77, an O that was chosen at random, apart from its cell's others", "charges": [{"charge": "−2", "start": {"it_is": "an oxide ion", "its_anions": [{"atom": "O", "its_metals_(and_how_many_O_each_has)": "Ga at 1.97 Å (5 O), In at 2.12 Å (6 O), In at 2.18 Å (7 O), In at 2.28 Å (6 O)", "Bader_charge_e": -1.31}]}, "other_charges'_lowest_forms,_with_electrons_at_the_conduction_edge": {"0": {"away_Å": 5.3, "over_this_start,_with_that_move_but_no_barrier_eV": {"r²SCAN": 0.58, "HSE06": 0.92, "DD-PBE0": 1.52, "HISS": 1.84, "HSE06, relaxed": 0.96}}, "−1": {"away_Å": 0.1, "over_this_start,_with_that_move_but_no_barrier_eV": {"r²SCAN": 0.57, "HSE06": 0.88, "DD-PBE0": 1.19, "HISS": 1.42, "HSE06, relaxed": 0.92}}}, "search": "22 relaxations at neighbouring places, 16 NEBs and 19 saddles, some of which may be the same", "hops": [{"hop": "the spare oxide ion moves on", "the_spare's_place_moves,_whichever_O_takes_it,_by_Å": 4.03, "saddles_on_the_way": 2, "film's_change": {"furthest_move": "O by 2.39 Å", "move_over_0.5_Å": "8 O and 1 Zn", "bonds_broken": "5 In–O, 1 Ga–O and 1 Zn–O", "bonds_made": "6 In–O and 1 Zn–O"}, "saddle": {"its_unstable_mode_moves_most": "O", "moving_O's_metals": "In at 2.04 Å (5 O), In at 2.17 Å (7 O), In at 2.40 Å (6 O)", "atoms_within_3.5_Å_of_the_moving_O_xyz": "O 0.00 0.00 0.00; In 1.60 -1.21 0.41; In 0.56 1.50 -1.46; In -2.19 0.85 0.52; O -0.64 2.30 0.42; O 2.34 -0.04 -1.25; O -2.56 -0.59 -0.98; In 1.20 1.98 1.62; O 0.36 -2.32 1.80; O 2.64 0.35 1.52; O -1.99 -0.03 2.46; O -0.89 1.12 -2.98; O 2.08 2.59 -0.36; Ga -1.00 -1.49 2.82", "imaginary_wavenumber_cm⁻¹": 72}, "end": {"it_is": "an oxide ion", "its_anions": [{"atom": "O", "its_metals_(and_how_many_O_each_has)": "In at 2.04 Å (5 O), In at 2.11 Å (5 O), In at 2.13 Å (5 O), In at 2.44 Å (7 O)", "Bader_charge_e": -1.28}]}, "end_over_the_start_eV": {"r²SCAN": 0.73, "HSE06": 0.58, "DD-PBE0": 0.58, "HISS": 0.45, "HSE06, relaxed": 0.59}, "barrier_eV": {"r²SCAN": 1.01, "HSE06": 0.93, "DD-PBE0": 0.92, "HISS": 0.86, "HSE06, relaxed": 0.94}, "barrier's_range_across_methods": {"eV": 0.15, "percent_of_their_mean": 16}, "zero-point_change_eV": 0.02, "rates": {"100 °C": {"prefactor_THz": 7.4, "log10_of_the_rate_per_second": {"r²SCAN": -0.8, "HSE06": 0.4, "DD-PBE0": 0.4, "HISS": 1.3, "HSE06, relaxed": 0.2}, "range_in_decades": 2.0}, "250 °C": {"prefactor_THz": 8.8, "log10_of_the_rate_per_second": {"r²SCAN": 3.2, "HSE06": 4.0, "DD-PBE0": 4.0, "HISS": 4.7, "HSE06, relaxed": 3.9}, "range_in_decades": 1.4}, "400 °C": {"prefactor_THz": 9.6, "log10_of_the_rate_per_second": {"r²SCAN": 5.4, "HSE06": 6.0, "DD-PBE0": 6.1, "HISS": 6.6, "HSE06, relaxed": 6.0}, "range_in_decades": 1.1}}, "notes": ["At the end, in r²SCAN, the highest filled level lies over the conduction edge or within 0.3 eV of it, so in a larger cell the band may take its electrons."]}, {"hop": "the spare oxide ion moves on", "the_spare's_place_moves,_whichever_O_takes_it,_by_Å": 5.81, "saddles_on_the_way": 1, "film's_change": {"furthest_move": "O by 2.04 Å", "move_over_0.5_Å": "2 O", "bonds_broken": "1 In–O, 1 Ga–O and 1 Zn–O", "bonds_made": "1 In–O"}, "saddle": {"its_unstable_mode_moves_most": "O", "moving_O's_metals": "In at 2.04 Å (5 O), In at 2.08 Å (6 O), In at 2.47 Å (5 O), In at 2.59 Å (6 O)", "atoms_within_3.5_Å_of_the_moving_O_xyz": "O 0.00 0.00 0.00; In 0.77 1.88 0.11; In -1.65 -1.17 0.47; In 1.35 -1.00 1.81; In -0.13 -0.43 -2.55; O 2.33 0.69 1.15; O -1.21 -1.89 -1.49; O -0.02 -2.49 1.26; O 1.56 -1.61 -1.89; O -0.69 2.60 1.40; In 0.48 -3.00 -0.74; O -1.49 2.75 -1.23; O -2.48 -0.12 2.36; O -3.44 0.00 -0.43; Ga -1.73 1.62 2.54", "imaginary_wavenumber_cm⁻¹": 116}, "end": {"it_is": "an oxide ion", "its_anions": [{"atom": "O", "its_metals_(and_how_many_O_each_has)": "In at 2.14 Å (6 O), In at 2.15 Å (6 O), In at 2.16 Å (5 O)", "Bader_charge_e": -1.29}]}, "end_over_the_start_eV": {"r²SCAN": 0.81, "HSE06": 0.7, "DD-PBE0": 0.7, "HISS": 0.54}, "barrier_eV": {"r²SCAN": 1.21, "HSE06": 1.23, "DD-PBE0": 1.23, "HISS": 1.25, "HSE06, relaxed": 1.25}, "barrier's_range_across_methods": {"eV": 0.04, "percent_of_their_mean": 3}, "zero-point_change_eV": -0.01, "rates": {"100 °C": {"prefactor_THz": 18.0, "log10_of_the_rate_per_second": {"r²SCAN": -3.1, "HSE06": -3.4, "DD-PBE0": -3.4, "HISS": -3.7, "HSE06, relaxed": -3.6}, "range_in_decades": 0.5}, "250 °C": {"prefactor_THz": 19.0, "log10_of_the_rate_per_second": {"r²SCAN": 1.6, "HSE06": 1.4, "DD-PBE0": 1.4, "HISS": 1.2, "HSE06, relaxed": 1.2}, "range_in_decades": 0.4}, "400 °C": {"prefactor_THz": 19.0, "log10_of_the_rate_per_second": {"r²SCAN": 4.2, "HSE06": 4.1, "DD-PBE0": 4.1, "HISS": 3.9, "HSE06, relaxed": 3.9}, "range_in_decades": 0.3}}, "notes": ["At the end, relaxing in HSE06 led to another structure, with a move of 0.7 Å, so that has no value."]}], "barriers_of_the_other_hops_that_were_found,_in_r²SCAN_at_the_lower_cutoff_eV": [1.28, 1.58, 1.99, 2.13], "notes": ["r²SCAN's search also met a minimum 0.72 eV under the start, with the defect 5.8 Å away and 9 of the atoms moved by over 0.5 Å.", "In r²SCAN, HSE06 and relaxed HSE06, another charge's lowest form lies under the top of every hop that was found, so it may sooner change its charge. Doing so in place may take more."]}, {"charge": "0", "start": {"it_is": "a peroxide ion", "bonds": ["O–O at 1.472 Å"], "its_anions": [{"atom": "O", "its_metals_(and_how_many_O_each_has)": "Zn at 2.10 Å (5 O), In at 2.28 Å (5 O)", "Bader_charge_e": -0.67}, {"atom": "O", "its_metals_(and_how_many_O_each_has)": "In at 2.18 Å (6 O), In at 2.19 Å (5 O), In at 2.37 Å (6 O)", "Bader_charge_e": -0.73}]}, "other_charges'_lowest_forms,_with_electrons_at_the_conduction_edge": {"−1": {"away_Å": 5.3, "over_this_start,_with_that_move_but_no_barrier_eV": {"r²SCAN": -0.02, "HSE06": -0.03, "DD-PBE0": -0.33, "HISS": -0.41, "HSE06, relaxed": -0.04}}, "−2": {"away_Å": 5.3, "over_this_start,_with_that_move_but_no_barrier_eV": {"r²SCAN": -0.58, "HSE06": -0.92, "DD-PBE0": -1.52, "HISS": -1.84, "HSE06, relaxed": -0.96}}}, "search": "36 relaxations at neighbouring places, 28 NEBs and 23 saddles, some of which may be the same", "hops": [{"hop": "the O–O bond passes to another pair of O", "saddles_on_the_way": 2, "film's_change": {"furthest_move": "O by 2.20 Å", "move_over_0.5_Å": "7 O, 1 In and 1 Zn", "bonds_broken": "5 In–O and 1 Zn–O", "bonds_made": "8 In–O and 1 Zn–O"}, "saddle": {"its_unstable_mode_moves_most": "O", "bonds": ["O–O at 1.903 Å", "O–O at 1.919 Å"], "its_anions": [{"atom": "O", "its_metals_(and_how_many_O_each_has)": "Zn at 1.92 Å (5 O), Zn at 2.03 Å (4 O), In at 2.14 Å (5 O)", "Bader_charge_e": -1.03}, {"atom": "O", "its_metals_(and_how_many_O_each_has)": "In at 2.19 Å (5 O), In at 2.34 Å (6 O)", "Bader_charge_e": -0.66}, {"atom": "O", "its_metals_(and_how_many_O_each_has)": "In at 2.01 Å (6 O), In at 2.08 Å (6 O)", "Bader_charge_e": -1.0}], "moving_O's_metals": "In at 2.19 Å (5 O), In at 2.34 Å (6 O)", "atoms_within_3.5_Å_of_the_moving_O_xyz": "O 0.00 0.00 0.00; O -0.56 -0.63 -1.71; O 0.37 0.97 1.61; In -0.54 -2.00 0.70; In 2.12 0.86 0.49; Zn -1.28 1.14 -1.85; O 0.69 -2.96 -0.77; O -1.74 -1.20 2.33; O -1.83 2.51 -0.58; O 0.88 -1.98 2.40; O 0.34 2.13 -2.45; O 3.08 -1.12 0.37; In 0.21 -0.10 3.31; Zn -2.40 -1.48 -1.85; O 1.77 2.91 0.13; O -2.43 -2.48 -0.17; In 0.61 -2.12 -2.70", "imaginary_wavenumber_cm⁻¹": 293}, "end": {"it_is": "a peroxide ion", "bonds": ["O–O at 1.492 Å"], "its_anions": [{"atom": "O", "its_metals_(and_how_many_O_each_has)": "Zn at 2.02 Å (5 O), Zn at 2.20 Å (4 O), In at 2.29 Å (5 O)", "Bader_charge_e": -0.74}, {"atom": "O", "its_metals_(and_how_many_O_each_has)": "In at 2.24 Å (6 O), In at 2.36 Å (6 O)", "Bader_charge_e": -0.69}]}, "end_over_the_start_eV": {"r²SCAN": 0.12, "HSE06": 0.13, "DD-PBE0": 0.13, "HISS": 0.14, "HSE06, relaxed": 0.14}, "barrier_eV": {"r²SCAN": 0.91, "HSE06": 1.27, "DD-PBE0": 1.29, "HISS": 1.66, "HSE06, relaxed": 1.27}, "barrier's_range_across_methods": {"eV": 0.75, "percent_of_their_mean": 58}, "zero-point_change_eV": -0.03, "rates": {"100 °C": {"prefactor_THz": 5.8, "log10_of_the_rate_per_second": {"r²SCAN": 0.5, "HSE06": -4.4, "DD-PBE0": -4.6, "HISS": -9.6, "HSE06, relaxed": -4.3}, "range_in_decades": 10.1}, "250 °C": {"prefactor_THz": 4.8, "log10_of_the_rate_per_second": {"r²SCAN": 3.9, "HSE06": 0.4, "DD-PBE0": 0.3, "HISS": -3.3, "HSE06, relaxed": 0.5}, "range_in_decades": 7.2}, "400 °C": {"prefactor_THz": 4.5, "log10_of_the_rate_per_second": {"r²SCAN": 5.8, "HSE06": 3.1, "DD-PBE0": 3.0, "HISS": 0.2, "HSE06, relaxed": 3.2}, "range_in_decades": 5.6}}}], "barriers_of_the_other_hops_that_were_found,_in_r²SCAN_at_the_lower_cutoff_eV": [0.95, 1.04, 1.05, 1.26, 1.6, 1.64, 1.78], "notes": ["In r²SCAN, HSE06, DD-PBE0, HISS and relaxed HSE06, another charge's lowest form lies under the top of every hop that was found, so it may sooner change its charge in a film that has free electrons. Doing so in place may take more."]}], "note_on_the_runs": "A run of rough relaxations has up to four, with the time of all and the steps of the longest.", "run_times": ["rough r²SCAN relaxations of a search, in our DFT code, 15 runs (178 atoms): 317 to 2,177 s each on 4 vCPUs (AMD EPYC, Intel Xeon).", "rough r²SCAN bands, with their saddles and descents, in our DFT code, 44 runs (178 atoms): 264 to 9,573 s each on 4 vCPUs (AMD EPYC, Intel Xeon).", "r²SCAN saddle search and single point, in our DFT code, 3 runs (178 atoms): 380 to 538 s each on 8 vCPUs (Intel Xeon).", "single points in HSE06, DD-PBE0, HISS, with the search for lower states, in our DFT code, 6 runs (178 atoms): 44 to 53 s each on one H100.", "HSE06 saddle search and single point, in our DFT code, 3 runs (178 atoms): 33 to 42 s each on one H100.", "r²SCAN relaxation and single point, in our DFT code, 3 runs (178 atoms): 339 to 364 s each on 8 vCPUs (AMD EPYC, Intel Xeon).", "HSE06 relaxation and single point, in our DFT code, 3 runs (178 atoms): 25 to 26 s each on one H100.", "the whole cell's rough r²SCAN force constants, by finite differences, in our DFT code, 5 runs (178 atoms): 245 to 281 s each on one H100."]}